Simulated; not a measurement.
{"capacitor": "A film of wurtzite AlN (0001), 8 cation planes thick, at the polar bulk's lattice, between Zr(0001) electrodes", "model": "It's a periodic stack at 0 K, which starts as one domain with abrupt, coherent interfaces, though the search may move their outermost anions. One slab of the electrode joins the film's top to the next image's bottom, which shorts the capacitor. The cell's area is 8.3 Å², each plane has 1 of the film's cations, and the electrodes are strained onto it. Unless a change is named, the film starts stoichiometric, in whole bilayers. Polarisation is counted from the flat, layered form's, so it points to the metal-polar face.", "method": "Plane-wave PAW DFT in VASP 6.6.1 at 520 eV, with 16 irreducible k-points, Gaussian smearing of 0.15 eV and no spin. For each face the learned potential PET-MAD proposed structures, from a basin-hopping search of the registry and the outermost atoms' places, at one orientation of the electrode. The whole stack's atoms and its third cell vector were then relaxed in r²SCAN+rVV10, with PET-MAD proposing the steps. Every other method is a single point on that structure. A barrier is the distance from the Fermi level to the film's band edge, extrapolated to its outermost cations along the straight line of the electrostatic potential at its middle's atoms, whose slope is the field. In a polar (001) fluorite that line is fitted with a tail from each face, which falls to 31% a plane, so its field is the one that the middle would have without the faces' distortions. r²SCAN+rVV10's edges are those of a crystal that repeats the film's middle, on a Γ-centred mesh and without spin–orbit coupling. Each other method's edges are those, moved by its difference from r²SCAN+rVV10 in the bulk. r²SCAN+rVV10, PBEsol, LDA and RPBE, whose gaps are too small, are each self-consistent in the whole stack, as is TASK, whose gap is wider. The values with HSE06's edges keep r²SCAN+rVV10's potential and Fermi level in the stack. Here HSE06 is also self-consistent in the whole stack, electrode included, on a coarser mesh of 6 irreducible k-points. Its difference from r²SCAN+rVV10 on that mesh is added to r²SCAN+rVV10's values on the usual one. A hybrid isn't reliable in metals, so neither HSE06 value is a reference for the other. As a second code, Quantum ESPRESSO 7.5 repeats PBEsol on the same structure and k-points, with PseudoDojo's norm-conserving pseudopotentials at 84 Ry.", "known_errors": "These ideal interfaces miss our marks against measured ones, which are rough, oxidised and full of defects. Our 52 barriers with HSE06's edges are a mean of 0.6 eV (28%) off, counting three that we couldn't calculate as wholly wrong, and their changes between electrodes 0.47 eV (94%), with 71% of signs right. In GaN the Fermi level always came out too near the valence band, by up to 1.2 eV. In our own tests, HSE06 in the whole stack differed from its edges alone by a mean of 0.15 eV, and by up to 0.7 (25%). An electrode twice as thick moved two stacks' barriers by up to 0.07 eV (3%), and Quantum ESPRESSO matched VASP's PBEsol barriers to a mean of 0.01 eV (under 1%). Faces of nearly the same energy can have very different barriers, and the search can miss a lower one. Between HfO₂, Hf₀.₅Zr₀.₅O₂ and ZrO₂ on one electrode, beyond the usual shift between those films, 30% of the barriers differed by over 0.25 eV (14% of their mean), and the worst by 2.5 eV, which can reverse the change on switching. So such a difference may come from the face that was found, and not from the film or electrode.", "numerical_checks": "The relaxation took 5 DFT points, and left a largest force of 0.016 eV/Å. A single point with spin ended with no moment over 0.05 µB. A finer k-mesh moves PBEsol's barriers by up to 0.016 eV (0.4% of its gap), and the voltage across the film from 0.452 to 0.430 V (by 5%).", "doubts": ["Some of these results are doubtful; see the notes after them."], "the_film's_bulk": {"lattice": "stress-free", "atoms_in_its_cell": 4, "that_cell's_r²SCAN+rVV10_edges_A": [3.101, 3.101, 4.968], "angles_deg": [90.0, 90.0, 120.0], "gaps_eV": {"r²SCAN+rVV10": 4.93, "PBEsol": 4.22, "LDA": 4.32, "RPBE": 4.34, "TASK": 6.01, "HSE06": 5.67}, "the_polar_phase's_r²SCAN+rVV10_polarisation_across_the_film_uC_per_cm2": 135.2, "its_PBEsol_optical_permittivity": 4.7}, "the_electrodes": {"crystal": "hcp Zr", "face": "Zr(0001)", "r²SCAN+rVV10_bulk_a_b_c_A": [3.236, 3.236, 5.14], "principal_strains_to_fit_the_film_percent": [-4.2, -4.2], "atomic_planes": 4, "atoms_in_its_first_plane": {"Zr": 1}}, "outcome_polarised_upwards": "It stays polar, with 101% of the bulk's polarisation across its middle.", "barriers_at_the_bottom_and_top_eV": {"HSE06's edges on r²SCAN+rVV10's line-up": {"for_electrons": [2.3, 2.83], "for_holes": [3.38, 2.86]}, "r²SCAN+rVV10": {"for_electrons": [2.21, 2.73], "for_holes": [2.73, 2.21]}, "PBEsol": {"for_electrons": [1.78, 2.23], "for_holes": [2.45, 2.0]}, "LDA": {"for_electrons": [1.86, 2.3], "for_holes": [2.47, 2.03]}, "RPBE": {"for_electrons": [1.87, 2.33], "for_holes": [2.48, 2.02]}, "TASK": {"for_electrons": [2.94, 3.52], "for_holes": [3.09, 2.5]}, "HSE06 in the whole stack": {"for_electrons": [2.47, 3.05], "for_holes": [3.22, 2.64]}, "PBEsol in Quantum ESPRESSO": {"for_electrons": [1.77, 2.23], "for_holes": [2.45, 1.99]}}, "upward_field_in_the_film_MV_per_cm": {"r²SCAN+rVV10": 3.0, "PBEsol": 2.6, "LDA": 2.5, "RPBE": 2.6, "TASK": 3.4, "HSE06 in the whole stack": 3.3, "PBEsol in Quantum ESPRESSO": 2.6}, "barriers_on_the_coarser_mesh_eV": {"r²SCAN+rVV10": {"for_electrons": [2.2, 2.73], "for_holes": [2.74, 2.21]}, "HSE06": {"for_electrons": [2.47, 3.05], "for_holes": [3.22, 2.64]}}, "notes_on_the_results": {"doubts": ["In this stack, the bottom electrode's planes 1 and 2, counted from the film, slid over the next by up to 1.8 Å, out of its crystal's stacking.", "In this stack, the top electrode's plane 2, counted from the film, slid over the next by 1.7 Å, out of its crystal's stacking.", "In this stack, the bottom face reacted in the search and isn't abrupt, as the electrode took 1 of the film's N in each cell, against 1 of its cations in a plane."]}, "run_times": ["search for an interface's structure with the learned potential PET-MAD, 2 runs (12 atoms): 55 to 77 s each on 32 vCPUs (AMD EPYC).", "first relaxation of a capacitor with the learned potential PET-MAD (20 atoms): 15 s on 8 vCPUs (AMD EPYC).", "PBEsol single points of a capacitor, and of a crystal that repeats its film's middle, in Quantum ESPRESSO (20 atoms): 86 s on 32 vCPUs (Intel Xeon)."]}